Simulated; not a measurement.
{"formula": "Fr5PdO2Se", "space_group": "P4/mmm", "property": "magnetic ground state among collinear orders", "method": {"name": "r²SCAN+rVV10", "program": "dft", "known_error": "On metals with no moment on V to Ni or in an f shell in our tests, it told rightly whether a magnet has a net moment or is an antiferromagnet in 4 of 7, gave moments to 7 of 18 that have no magnetic order, and made weak magnets' moments several times too large."}, "notes": ["The moments are spins alone, and a site's is that within a sphere whose radius is about 0.4 of its atom's shortest bond.", "The values with spin–orbit coupling rest on a further run, with no atom moved and the spins started along c. All the others leave it out.", "Nearly all the compounds of Fr from which the hull is built are copies of like elements' compounds, so a missing competing phase is likelier than usual.", "r²SCAN+rVV10 can give a metal moments that are too large, or that the real one lacks, and can choose the wrong order."], "caution": "Some of these results are doubtful; see the notes after them.", "values": {"magnetic_order": "ferromagnetic", "kind_of_order_is_decided_in_this_method": false, "net_moment_μB_per_formula_unit": 1.0, "magnetisation_T": 0.034, "site_moments_μB": {"Pd": 0.4, "O": 0.26}, "spin_polarisation_at_fermi_level_percent": -100, "whole_band_gap_of_the_insulating_spin_eV": 1.23, "with_spin_orbit": {"sizes_of_spin_moments_μB": {"Pd": 0.4, "O": 0.25}, "net_spin_moment_μB_per_formula_unit": 0.98}, "without_it_on_the_same_k_points": {"sizes_of_spin_moments_μB": {"Pd": 0.4, "O": 0.26}, "net_spin_moment_μB_per_formula_unit": 1.0}, "list_of_orders": [{"order": "spins opposed in none of the Pd–Pd pairs at 5.92 Å and all at 9.82 Å", "energy_meV_per_magnetic_atom": -0.1}, {"order": "spins opposed in none of the Pd–Pd pairs at 5.92 Å and half at 9.82 Å", "energy_meV_per_magnetic_atom": -0.1}, {"order": "parallel spins", "energy_meV_per_magnetic_atom": 0}, {"order": "spins opposed in 1/4 of the Pd–Pd pairs at 5.92 Å and all at 9.82 Å", "energy_meV_per_magnetic_atom": 7.7}, {"order": "spins opposed in all of the Pd–Pd pairs at 5.92 Å and all at 9.82 Å", "energy_meV_per_magnetic_atom": 80}]}, "structure": {"cell": {"a": 5.923, "c": 9.821}, "sites": [["Fr", "1a", 0, 0, 0], ["Fr", "4i", 0, 0.5, 0.2657], ["Pd", "1b", 0, 0, 0.5], ["O", "2g", 0, 0, 0.3032], ["Se", "1c", 0.5, 0.5, 0]], "relaxed_in": "r²SCAN+rVV10", "starting_structure": "a guess, made by putting other elements into another crystal's structure, with its cell estimated from like compounds, by learned potentials and a fit to DFT's volumes"}, "ground_state": {"method": "r²SCAN+rVV10", "program": "dft", "energy_above_hull_meV_per_atom": 49}, "notes_on_the_results": {"notes": ["By their coarse meshes of k-points, the list's energies can be several meV off.", "The polarisation is averaged over about 0.1 eV, and is negative since it favours the minority spin.", "The magnetic order is undecided, since the lowest states are too close to rank with confidence. One of them has opposed spins and no net moment, and the values are for another.", "This is the lowest state found from nine collinear starts. The list's distances and energies, per Pd, are from rougher runs with fewer k-points, on the structure relaxed from parallel spins. With the full k-points, and relaxed only where that promised a gain, the best other state lies 0.2 meV per Pd higher. The list leaves out further states, from +35 up.", "It is a half-metal, with its gap in the majority spin."]}}